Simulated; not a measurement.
{"series": "The size of Mn on a site of Ga in crystals with a gap, at the charge 0", "what_changes": "the host", "about": "These values are gathered from the members' own records, and the series may have further members that aren't given here. A pair of members is compared in the methods that have both. The methods disagree on it if two put it in opposite orders, each by more than any stated margin, and it's otherwise too close to tell if one is within that margin. Signs are counted likewise. A percentage is null where the mean size is within the margin. Agreement between methods doesn't show that they're right.", "quantities": [{"quantity": "the relaxation volume, in Å³", "methods_and_checks": ["Plane-wave PAW DFT, from supercells' stresses, with each method on its own lattice. Against measurements, and as a share of their mean size, HSE06 missed the volumes of 12 dopants in Si, Ge, GaAs and diamond by 20% on average, the pressure shifts of 16 levels in Si, Ge, GaAs and InP by 19%, and the traceless dipoles of 6 defects in Si and diamond by 26%, with every clear sign right. Most of those levels' shifts are largely the band's own. No other host was checked, and so no oxide or nitride."], "members": [{"member": "crystalline InGaZnO4 with Ga and Zn ordered", "HSE06": 0.3, "DD-r²SCAN": 0.7, "r²SCAN": 0.5}, {"member": "wurtzite GaN", "HSE06": 1.4, "DD-r²SCAN": 1.6, "r²SCAN": 1.3}, {"member": "zinc-blende GaAs", "HSE06": 4.2, "DD-r²SCAN": 3.5, "r²SCAN": 2.2}, {"member": "zinc-blende GaP", "HSE06": 2.8, "DD-r²SCAN": 2.5, "r²SCAN": 1.1}, {"member": "β-Ga2O3", "HSE06": 1.2, "DD-r²SCAN": 1.4, "r²SCAN": 1.3}], "agreement": {"margin": 0.7, "all methods": {"on_each_member's_sign": {"agree": 4, "disagree": 0, "too_close_to_tell": 1}, "on_each_pair's_order": {"agree": 5, "disagree": 0, "too_close_to_tell": 5}}, "DD-r²SCAN against HSE06": {"on_each_member's_sign": {"agree": 4, "disagree": 0, "too_close_to_tell": 1}, "on_each_pair's_order": {"agree": 8, "disagree": 0, "too_close_to_tell": 2}, "mean_difference": -0.04, "mean_absolute_difference_as_percent_of_the_mean_size": 18.2, "mean_absolute_difference_in_changes_between_members_as_percent_of_their_mean_size": 28.7}, "r²SCAN against HSE06": {"on_each_member's_sign": {"agree": 4, "disagree": 0, "too_close_to_tell": 1}, "on_each_pair's_order": {"agree": 6, "disagree": 0, "too_close_to_tell": 4}, "mean_difference": -0.7, "mean_absolute_difference_as_percent_of_the_mean_size": 41.4, "mean_absolute_difference_in_changes_between_members_as_percent_of_their_mean_size": 66.0}}}]}